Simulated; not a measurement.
{"material": "Pnma BaBr₂(100) on P2₁3 FeSi(100)", "family": "junctions of semiconductors and insulators", "design": {"substrate": "FeSi", "film": "BaBr2", "fit": 1}, "method": "One abrupt interface between two stoichiometric slabs in vacuum, at 0 K, with the film strained to the substrate. Indices are on the axes of each space group's standard setting. Each crystal was relaxed beforehand in r²SCAN+rVV10 in VASP. The learned potential PET-MAD ranked its faces and endings, and with D3 chose the arrangement, and but for magnetic metals and some other magnets set the film's thinning and inner displacements and each slab's far face, which DFT holds as they are. r²SCAN+rVV10 in our DFT code (PAW, 480 eV, dipole correction) relaxed up to 6 Å on each side of the interface, and the same atoms of each slab alone, for up to three pairs of endings. The values are those of the pair with the highest work of separation less the cost of its two cuts, which is the potential's less what the bare slabs gain in DFT. Band edges are those of the unstrained bulk crystals in HSE06, plus any spin–orbit shift from r²SCAN in VASP, lined up by the atoms' potentials in each slab's middle, and followed to the interface along any field there.", "check_against_measurements": {"summary": "The valence offsets were compared with published measurements on 103 pairs, whatever face was measured, and the conduction offsets on 40, many of them derived from measured gaps. They were 0.91 and 0.93 eV off (root mean square). Half of the valence offsets were within 0.38 eV, but 19 missed by over 1 eV, and the worst by 3.9 eV. Sorted afterwards, those with a face that is said to be made neutral by a partly filled plane, or with a warning of a field, did no better than predicting no change, and those with a gap of over 6 eV were about 1.2 eV off. The work and the dipole are unchecked. About a fifth of the library was added after this comparison: most of its magnets, ordered alloys and semimetals, every crystal of over 24 atoms, and those with Pr, Nd or a noble gas.", "properties": {"valence offset": {"bar": "missed, with a mean error in a change of 0.92 eV, against a bar of 0.35 and 1.76 for predicting no change", "least_change_taken_as_resolved": "0.95 eV"}, "conduction offset": {"bar": "missed, with a mean error in a change of 0.70 eV, against a bar of 0.35 and 1.42 for predicting no change", "least_change_taken_as_resolved": "0.95 eV"}}}, "warnings": ["FeSi is taken to have no magnetic order, and so has no spin here, whether or not r²SCAN would give it a moment.", "Nothing tests how far the two crystals would react in time, or whether this interface could be grown. Other faces, endings or oxygen contents can give very different values."], "caution": "Some of these results are doubtful; see the notes after them.", "substrate": {"formula": "FeSi", "space_group": "P2_13", "lattice_lengths_A": [4.399, 4.399, 4.399], "face": "(100)", "cells_in_the_ending": 1, "outer_planes_before_relaxing": "FeSi, FeSi at 0.9 Å, FeSi at 2.2 Å", "on_the_relaxed_bare_face": "each element's outermost atom lies at a depth of 0.0 Å for Si and 0.0 Å for Fe", "hse06_gap_eV": 1.46, "r2scan_rvv10_gap_without_spin_orbit_coupling_eV": 0.33, "spin_orbit_coupling_included": false, "bare_ionisation_energy_eV": 5.31, "bare_electron_affinity_eV": 3.85}, "film": {"formula": "BaBr2", "space_group": "Pnma", "lattice_lengths_A": [8.241, 4.939, 9.924], "face": "(100)", "cells_in_the_ending": 1, "outer_planes_before_relaxing": "Br, Br at 1.0 Å, Ba₂ at 1.8 Å, Br at 2.7 Å", "on_the_relaxed_bare_face": "each element's outermost atom lies at a depth of 0.0 Å for Br and 1.3 Å for Ba", "note": "The lattice lengths are the unstrained crystal's, and the bare levels the strained film's.", "hse06_gap_eV": 5.19, "r2scan_rvv10_gap_without_spin_orbit_coupling_eV": 4.68, "spin_orbit_coupling_included": true, "bare_ionisation_energy_eV": 7.57, "bare_electron_affinity_eV": 2.38}, "fit": "2 cells of BaBr₂(100) on 5 of FeSi(100), with [010] along [012], in 96.7 Å² and 280 atoms; the film is strained by −0.4% and −0.9% in the plane and +0.7% along its normal", "values": {"valence_offset_eV": -2.1, "conduction_offset_eV": 1.64, "work_of_separation_J_per_m2": 0.71, "shortest_distance_across_A": 2.44, "interface_dipole_eV": 0.17, "alignment": "straddling (type I), with the lower conduction edge in FeSi and the higher valence edge in FeSi"}, "standard_errors": {}, "definitions": {"valence_offset_eV": "The film's valence edge less the substrate's.", "conduction_offset_eV": "The film's conduction edge less the substrate's.", "work_of_separation_J_per_m2": "The energy to part the interface into two relaxed slabs, with the film still strained.", "shortest_distance_across_A": "The shortest distance between an atom of the substrate and one of the film.", "interface_dipole_eV": "How far joining raises the film's levels against the substrate's, from where a common vacuum level puts them."}, "search": ["the learned potential PET-MAD, with D3's dispersion, relaxed 64 placings of 2 pairs of endings, and has a work of separation of 0.87 J/m² for this one", "FeSi ends, before relaxing and in one cell of its face, in FeSi, FeSi at 0.9 Å, FeSi at 2.2 Å", "BaBr₂ ends, before relaxing and in one cell of its face, in Br, Br at 1.0 Å, Ba₂ at 1.8 Å, Br at 2.7 Å"], "other_endings": ["in the same DFT with BaBr₂ ending in Br, Br at 1.4 Å, Ba₂ at 2.3 Å, which ranks 0.03 J/m² behind: valence offset −3.09 eV, conduction offset +0.65 eV, dipole −0.66 eV and work of separation 0.73 J/m², with a bare ionisation energy of 7.74 eV for BaBr₂ and Br–Fe nearest across (its joined cell's furthest atom, of Br, moved 2.79 Å; less sure, for next to no gap in the joined cell, states deep in a bare slab's gap, a rearranged joined cell and a rearranged bare slab)"], "bonding": "shortest distance across 2.44 Å (Br–Fe, the film's atom first); contacts within 1.17 times their covalent radii and 0.7 Å of both atoms' shortest: Br–Fe 4.1 per nm² at 2.44–2.47 Å, Ba–Si 2.1 per nm² at 3.42–3.53 Å, Ba–Fe 2.1 per nm² at 3.57–3.94 Å", "structure": {"cell_A": [[4.399, 8.797, 0.0], [-8.797, 4.399, 0.0], [0.0, 0.0, 57.6]], "symbols": "Fe Si Si Fe Fe Si Si Fe Fe Si Si Fe Fe Si Si Fe Fe Si Si Fe Fe Si Si Fe Fe Si Si Fe Fe Si Si Fe Fe Si Si Fe Fe Si Si Fe Fe Si Si Fe Fe Si Si Fe Fe Si Si Fe Fe Si Si Fe Fe Si Si Fe Fe Si Si Fe Fe Si Si Fe Fe Si Si Fe Fe Si Si Fe Fe Si Si Fe Fe Si Si Fe Fe Si Si Fe Fe Si Si Fe Fe Si Si Fe Fe Si Si Fe Fe Si Si Fe Fe Si Si Fe Fe Si Si Fe Fe Si Si Fe Fe Si Si Fe Fe Si Si Fe Fe Si Si Fe Fe Si Si Fe Fe Si Si Fe Fe Si Si Fe Fe Si Si Fe Fe Si Si Fe Fe Si Si Fe Fe Si Si Fe Fe Si Si Fe Fe Si Si Fe Fe Si Si Fe Fe Si Si Fe Fe Si Si Fe Fe Si Si Fe Fe Si Si Fe Fe Si Si Fe Fe Si Si Fe Fe Si Si Fe Fe Si Si Fe Fe Si Si Fe Fe Si Si Fe Fe Si Si Fe Fe Si Si Fe Fe Si Si Fe Br Br Ba Ba Br Br Br Br Ba Ba Br Br Br Br Ba Ba Br Br Br Br Ba Ba Br Br Br Br Ba Ba Br Br Br Br Ba Ba Br Br Br Br Ba Ba Br Br Br Br Ba Ba Br Br Br Br Ba Ba Br Br Br Br Ba Ba Br Br", "substrate_atoms": 220, "positions_from_the_learned_potential_A": [[-2.71, 7.01, 6.59], [-0.51, 6.18, 6.55], [-2.6, 4.8, 7.22], [-0.46, 8.34, 7.43], [-3.92, 6.09, 8.66], [-1.79, 7.0, 8.7], [-4.0, 8.39, 9.52], [-1.71, 4.89, 9.61], [-2.69, 7.09, 10.81], [-0.41, 6.2, 10.91], [-2.6, 4.8, 11.71], [-0.5, 8.3, 11.8], [-3.9, 6.1, 13.01], [-1.8, 7.0, 13.1], [-4.0, 8.4, 13.9], [-1.7, 4.9, 14.0], [-2.7, 7.09, 15.21], [-0.4, 6.2, 15.3], [-2.6, 4.8, 16.1], [-0.5, 8.3, 16.2], [-3.9, 6.1, 17.41], [-1.8, 7.0, 17.5], [-4.0, 8.4, 18.3], [-1.7, 4.9, 18.4], [-2.7, 7.09, 19.6], [-0.4, 6.2, 19.7], [-2.6, 4.8, 20.5], [-0.5, 8.3, 20.6], [-3.9, 6.1, 21.8], [-1.8, 7.0, 21.9], [-4.0, 8.4, 22.7], [-1.7, 4.9, 22.8], [-2.7, 7.09, 24.0], [-0.4, 6.2, 24.1], [-2.6, 4.8, 24.9], [-0.5, 8.3, 24.99], [-3.9, 6.1, 26.19], [-1.79, 7.0, 26.29], [-4.0, 8.39, 27.13], [-1.71, 4.9, 27.17], [-2.65, 7.05, 28.37], [-0.39, 6.16, 28.63], [-2.76, 4.79, 29.27], [-0.53, 8.37, 29.19], [-2.71, 11.41, 6.59], [-0.51, 10.58, 6.55], [-2.6, 9.2, 7.22], [-4.86, 3.94, 7.43], [-3.92, 10.49, 8.66], [-1.79, 11.4, 8.7], [-4.0, 12.79, 9.52], [-1.71, 9.29, 9.61], [-2.69, 11.49, 10.81], [-0.41, 10.59, 10.91], [-2.6, 9.2, 11.71], [-4.9, 3.9, 11.8], [-3.9, 10.5, 13.01], [-1.8, 11.4, 13.1], [-4.0, 12.79, 13.9], [-1.7, 9.29, 14.0], [-2.7, 11.49, 15.21], [-0.4, 10.6, 15.3], [-2.6, 9.2, 16.1], [-4.9, 3.9, 16.2], [-3.9, 10.5, 17.41], [-1.8, 11.4, 17.5], [-4.0, 12.79, 18.3], [-1.7, 9.29, 18.4], [-2.7, 11.49, 19.6], [-0.4, 10.6, 19.7], [-2.6, 9.2, 20.5], [-4.9, 3.9, 20.6], [-3.9, 10.5, 21.8], [-1.8, 11.4, 21.9], [-4.0, 12.79, 22.7], [-1.7, 9.29, 22.8], [-2.7, 11.49, 24.0], [-0.4, 10.6, 24.1], [-2.61, 9.2, 24.89], [-4.89, 3.91, 24.99], [-3.91, 10.5, 26.19], [-1.81, 11.41, 26.27], [-4.03, 12.79, 27.12], [-1.72, 9.31, 27.12], [-2.69, 11.46, 28.35], [-0.4, 10.61, 28.53], [-2.69, 9.24, 29.24], [-5.01, 3.96, 29.31], [-7.11, 7.01, 6.59], [-4.91, 6.18, 6.55], [-7.0, 4.8, 7.22], [-4.86, 8.34, 7.43], [0.48, 1.69, 8.66], [-6.19, 7.0, 8.7], [0.4, 3.99, 9.52], [-6.11, 4.89, 9.61], [-7.09, 7.09, 10.81], [-4.81, 6.2, 10.91], [-7.0, 4.8, 11.71], [-4.9, 8.3, 11.8], [0.5, 1.7, 13.01], [-6.2, 7.0, 13.1], [0.4, 4.0, 13.9], [-6.1, 4.9, 14.0], [-7.09, 7.09, 15.21], [-4.8, 6.2, 15.3], [-7.0, 4.8, 16.1], [-4.9, 8.3, 16.2], [0.5, 1.7, 17.41], [-6.2, 7.0, 17.5], [0.4, 4.0, 18.3], [-6.1, 4.9, 18.4], [-7.09, 7.09, 19.6], [-4.8, 6.2, 19.7], [-7.0, 4.8, 20.5], [-4.9, 8.3, 20.6], [0.5, 1.7, 21.8], [-6.2, 7.0, 21.9], [0.4, 4.0, 22.7], [-6.1, 4.9, 22.8], [-7.09, 7.09, 24.0], [-4.8, 6.2, 24.1], [-7.01, 4.8, 24.89], [-4.89, 8.3, 24.99], [0.49, 1.71, 26.19], [-6.2, 7.01, 26.28], [0.4, 4.0, 27.14], [-6.11, 4.91, 27.12], [-7.05, 7.07, 28.37], [-4.79, 6.17, 28.55], [-7.14, 4.86, 29.19], [-4.89, 8.36, 29.3], [1.69, 7.01, 6.59], [-4.91, 10.58, 6.55], [1.8, 4.8, 7.22], [3.94, 8.34, 7.43], [0.48, 6.09, 8.66], [2.6, 7.0, 8.7], [0.4, 8.39, 9.52], [-6.11, 9.29, 9.61], [1.71, 7.09, 10.81], [-4.81, 10.59, 10.91], [1.8, 4.8, 11.71], [3.9, 8.3, 11.8], [0.5, 6.1, 13.01], [2.6, 7.0, 13.1], [0.4, 8.4, 13.9], [-6.1, 9.29, 14.0], [1.7, 7.09, 15.21], [-4.8, 10.6, 15.3], [1.8, 4.8, 16.1], [3.9, 8.3, 16.2], [0.5, 6.1, 17.41], [2.6, 7.0, 17.5], [0.4, 8.4, 18.3], [-6.1, 9.29, 18.4], [1.7, 7.09, 19.6], [-4.8, 10.6, 19.7], [1.8, 4.8, 20.5], [3.9, 8.3, 20.6], [0.5, 6.1, 21.8], [2.6, 7.0, 21.9], [0.4, 8.4, 22.7], [-6.1, 9.29, 22.8], [1.7, 7.09, 24.0], [-4.8, 10.6, 24.1], [1.8, 4.8, 24.9], [3.9, 8.3, 24.99], [0.5, 6.1, 26.19], [2.6, 7.0, 26.3], [0.4, 8.38, 27.09], [-6.1, 9.31, 27.16], [1.72, 7.06, 28.39], [-4.82, 10.6, 28.66], [1.74, 4.83, 29.28], [3.84, 8.43, 29.3], [-2.71, 2.61, 6.59], [-0.51, 1.78, 6.55], [1.8, 9.2, 7.22], [-0.46, 3.94, 7.43], [0.48, 10.49, 8.66], [-1.79, 2.6, 8.7], [-4.0, 3.99, 9.52], [2.69, 9.29, 9.61], [-2.69, 2.69, 10.81], [-0.41, 1.8, 10.91], [1.8, 9.2, 11.71], [-0.5, 3.9, 11.8], [0.5, 10.5, 13.01], [-1.8, 2.6, 13.1], [-4.0, 4.0, 13.9], [2.7, 9.29, 14.0], [-2.7, 2.7, 15.21], [-0.4, 1.8, 15.3], [1.8, 9.2, 16.1], [-0.5, 3.9, 16.2], [0.5, 10.5, 17.41], [-1.8, 2.6, 17.5], [-4.0, 4.0, 18.3], [2.7, 9.29, 18.4], [-2.7, 2.7, 19.6], [-0.4, 1.8, 19.7], [1.8, 9.2, 20.5], [-0.5, 3.9, 20.6], [0.5, 10.5, 21.8], [-1.8, 2.6, 21.9], [-4.0, 4.0, 22.7], [2.7, 9.29, 22.8], [-2.7, 2.7, 24.0], [-0.4, 1.8, 24.1], [1.79, 9.2, 24.89], [-0.49, 3.91, 25.0], [0.49, 10.5, 26.19], [-1.8, 2.6, 26.29], [-4.01, 3.99, 27.13], [2.67, 9.3, 27.15], [-2.67, 2.66, 28.37], [-0.4, 1.81, 28.55], [1.63, 9.23, 29.25], [-0.53, 3.97, 29.32], [0.0, 2.65, 51.05], [-3.5, 4.41, 50.8], [-6.12, 5.71, 49.42], [1.63, 10.09, 49.72], [-4.43, 13.11, 48.58], [-0.98, 11.39, 47.82], [-1.35, 3.33, 47.23], [-6.58, 5.94, 46.23], [-3.85, 4.58, 45.38], [3.85, 8.98, 45.36], [1.1, 10.35, 44.48], [-2.41, 12.11, 43.53], [0.09, 2.6, 43.06], [-3.42, 4.36, 42.11], [-6.16, 5.73, 41.23], [1.54, 10.13, 41.21], [4.28, 8.76, 40.33], [-1.0, 11.4, 39.38], [-1.31, 3.31, 38.9], [-6.59, 5.95, 37.96], [-3.85, 4.58, 37.08], [3.85, 8.98, 37.06], [1.09, 10.37, 36.08], [-2.39, 12.07, 35.26], [0.1, 2.44, 34.88], [-3.37, 4.58, 33.77], [-6.41, 5.62, 32.96], [-2.66, 1.57, 32.86], [4.13, 8.47, 31.7], [-5.34, 2.93, 31.47], [2.2, 7.05, 51.05], [-1.3, 8.81, 50.8], [-3.92, 10.11, 49.42], [-0.57, 5.69, 49.72], [-6.63, 8.71, 48.58], [-3.18, 6.99, 47.82], [0.85, 7.73, 47.23], [-4.38, 10.34, 46.23], [-1.65, 8.98, 45.38], [1.65, 4.58, 45.36], [-1.1, 5.95, 44.48], [-4.61, 7.71, 43.53], [2.29, 7.0, 43.06], [-1.22, 8.76, 42.11], [-3.96, 10.13, 41.23], [-0.66, 5.73, 41.21], [2.08, 4.36, 40.33], [-3.2, 7.0, 39.38], [0.89, 7.71, 38.9], [-4.39, 10.35, 37.96], [-1.65, 8.98, 37.08], [1.65, 4.58, 37.06], [-1.06, 6.0, 36.03], [-4.68, 7.76, 35.21], [2.4, 7.04, 34.65], [-1.09, 8.86, 33.63], [-3.92, 10.16, 33.02], [-1.23, 6.18, 32.05], [-0.1, 3.28, 31.58], [-4.38, 7.48, 31.5]], "relaxed_positions_A": [[-2.71, 7.01, 6.59], [-0.51, 6.18, 6.55], [-2.6, 4.8, 7.22], [-0.46, 8.34, 7.43], [-3.92, 6.09, 8.66], [-1.79, 7.0, 8.7], [-4.0, 8.39, 9.52], [-1.71, 4.89, 9.61], [-2.69, 7.09, 10.81], [-0.41, 6.2, 10.91], [-2.6, 4.8, 11.71], [-0.5, 8.3, 11.8], [-3.9, 6.1, 13.01], [-1.8, 7.0, 13.1], [-4.0, 8.4, 13.9], [-1.7, 4.9, 14.0], [-2.7, 7.09, 15.21], [-0.4, 6.2, 15.3], [-2.6, 4.8, 16.1], [-0.5, 8.3, 16.2], [-3.9, 6.1, 17.41], [-1.8, 7.0, 17.5], [-4.0, 8.4, 18.3], [-1.7, 4.9, 18.4], [-2.7, 7.09, 19.6], [-0.4, 6.2, 19.7], [-2.6, 4.8, 20.5], [-0.5, 8.3, 20.6], [-3.9, 6.1, 21.8], [-1.8, 7.0, 21.9], [-4.0, 8.4, 22.7], [-1.7, 4.9, 22.8], [-2.7, 7.09, 24.0], [-0.4, 6.2, 24.1], [-2.6, 4.8, 24.91], [-0.5, 8.3, 24.98], [-3.9, 6.1, 26.2], [-1.8, 7.01, 26.29], [-3.99, 8.4, 27.14], [-1.71, 4.9, 27.17], [-2.66, 7.03, 28.38], [-0.41, 6.14, 28.6], [-2.7, 4.76, 29.28], [-0.48, 8.33, 29.21], [-2.71, 11.41, 6.59], [-0.51, 10.58, 6.55], [-2.6, 9.2, 7.22], [-4.86, 3.94, 7.43], [-3.92, 10.49, 8.66], [-1.79, 11.4, 8.7], [-4.0, 12.79, 9.52], [-1.71, 9.29, 9.61], [-2.69, 11.49, 10.81], [-0.41, 10.59, 10.91], [-2.6, 9.2, 11.71], [-4.9, 3.9, 11.8], [-3.9, 10.5, 13.01], [-1.8, 11.4, 13.1], [-4.0, 12.79, 13.9], [-1.7, 9.29, 14.0], [-2.7, 11.49, 15.21], [-0.4, 10.6, 15.3], [-2.6, 9.2, 16.1], [-4.9, 3.9, 16.2], [-3.9, 10.5, 17.41], [-1.8, 11.4, 17.5], [-4.0, 12.79, 18.3], [-1.7, 9.29, 18.4], [-2.7, 11.49, 19.6], [-0.4, 10.6, 19.7], [-2.6, 9.2, 20.5], [-4.9, 3.9, 20.6], [-3.9, 10.5, 21.8], [-1.8, 11.4, 21.9], [-4.0, 12.79, 22.7], [-1.7, 9.29, 22.8], [-2.7, 11.49, 24.0], [-0.4, 10.6, 24.1], [-2.61, 9.2, 24.9], [-4.89, 3.9, 24.99], [-3.91, 10.5, 26.19], [-1.8, 11.41, 26.29], [-4.0, 12.79, 27.12], [-1.72, 9.31, 27.13], [-2.68, 11.45, 28.37], [-0.41, 10.58, 28.56], [-2.63, 9.19, 29.24], [-4.98, 3.95, 29.34], [-7.11, 7.01, 6.59], [-4.91, 6.18, 6.55], [-7.0, 4.8, 7.22], [-4.86, 8.34, 7.43], [0.48, 1.69, 8.66], [-6.19, 7.0, 8.7], [0.4, 3.99, 9.52], [-6.11, 4.89, 9.61], [-7.09, 7.09, 10.81], [-4.81, 6.2, 10.91], [-7.0, 4.8, 11.71], [-4.9, 8.3, 11.8], [0.5, 1.7, 13.01], [-6.2, 7.0, 13.1], [0.4, 4.0, 13.9], [-6.1, 4.9, 14.0], [-7.09, 7.09, 15.21], [-4.8, 6.2, 15.3], [-7.0, 4.8, 16.1], [-4.9, 8.3, 16.2], [0.5, 1.7, 17.41], [-6.2, 7.0, 17.5], [0.4, 4.0, 18.3], [-6.1, 4.9, 18.4], [-7.09, 7.09, 19.6], [-4.8, 6.2, 19.7], [-7.0, 4.8, 20.5], [-4.9, 8.3, 20.6], [0.5, 1.7, 21.8], [-6.2, 7.0, 21.9], [0.4, 4.0, 22.7], [-6.1, 4.9, 22.8], [-7.09, 7.09, 24.0], [-4.8, 6.2, 24.1], [-7.0, 4.8, 24.9], [-4.89, 8.3, 24.99], [0.49, 1.7, 26.19], [-6.19, 7.02, 26.29], [0.41, 4.0, 27.14], [-6.11, 4.9, 27.14], [-7.05, 7.05, 28.37], [-4.8, 6.16, 28.57], [-7.1, 4.84, 29.2], [-4.87, 8.37, 29.33], [1.69, 7.01, 6.59], [-4.91, 10.58, 6.55], [1.8, 4.8, 7.22], [3.94, 8.34, 7.43], [0.48, 6.09, 8.66], [2.6, 7.0, 8.7], [0.4, 8.39, 9.52], [-6.11, 9.29, 9.61], [1.71, 7.09, 10.81], [-4.81, 10.59, 10.91], [1.8, 4.8, 11.71], [3.9, 8.3, 11.8], [0.5, 6.1, 13.01], [2.6, 7.0, 13.1], [0.4, 8.4, 13.9], [-6.1, 9.29, 14.0], [1.7, 7.09, 15.21], [-4.8, 10.6, 15.3], [1.8, 4.8, 16.1], [3.9, 8.3, 16.2], [0.5, 6.1, 17.41], [2.6, 7.0, 17.5], [0.4, 8.4, 18.3], [-6.1, 9.29, 18.4], [1.7, 7.09, 19.6], [-4.8, 10.6, 19.7], [1.8, 4.8, 20.5], [3.9, 8.3, 20.6], [0.5, 6.1, 21.8], [2.6, 7.0, 21.9], [0.4, 8.4, 22.7], [-6.1, 9.29, 22.8], [1.7, 7.09, 24.0], [-4.8, 10.6, 24.1], [1.8, 4.8, 24.91], [3.9, 8.3, 24.99], [0.5, 6.1, 26.2], [2.6, 7.02, 26.31], [0.41, 8.39, 27.09], [-6.09, 9.32, 27.16], [1.7, 7.05, 28.42], [-4.81, 10.6, 28.62], [1.76, 4.79, 29.26], [3.88, 8.43, 29.32], [-2.71, 2.61, 6.59], [-0.51, 1.78, 6.55], [1.8, 9.2, 7.22], [-0.46, 3.94, 7.43], [0.48, 10.49, 8.66], [-1.79, 2.6, 8.7], [-4.0, 3.99, 9.52], [2.69, 9.29, 9.61], [-2.69, 2.69, 10.81], [-0.41, 1.8, 10.91], [1.8, 9.2, 11.71], [-0.5, 3.9, 11.8], [0.5, 10.5, 13.01], [-1.8, 2.6, 13.1], [-4.0, 4.0, 13.9], [2.7, 9.29, 14.0], [-2.7, 2.7, 15.21], [-0.4, 1.8, 15.3], [1.8, 9.2, 16.1], [-0.5, 3.9, 16.2], [0.5, 10.5, 17.41], [-1.8, 2.6, 17.5], [-4.0, 4.0, 18.3], [2.7, 9.29, 18.4], [-2.7, 2.7, 19.6], [-0.4, 1.8, 19.7], [1.8, 9.2, 20.5], [-0.5, 3.9, 20.6], [0.5, 10.5, 21.8], [-1.8, 2.6, 21.9], [-4.0, 4.0, 22.7], [2.7, 9.29, 22.8], [-2.7, 2.7, 24.0], [-0.4, 1.8, 24.1], [1.79, 9.2, 24.9], [-0.49, 3.9, 25.0], [0.49, 10.5, 26.19], [-1.8, 2.61, 26.3], [-4.0, 3.99, 27.14], [2.69, 9.3, 27.16], [-2.68, 2.64, 28.39], [-0.4, 1.81, 28.55], [1.65, 9.22, 29.25], [-0.49, 3.97, 29.35], [0.03, 2.69, 51.13], [-3.47, 4.45, 50.88], [-6.1, 5.75, 49.5], [1.65, 10.13, 49.8], [-4.4, 13.15, 48.66], [-0.96, 11.42, 47.9], [-1.33, 3.36, 47.31], [-6.55, 5.98, 46.31], [-3.83, 4.62, 45.46], [3.87, 9.02, 45.44], [1.13, 10.38, 44.55], [-2.39, 12.14, 43.61], [0.11, 2.64, 43.14], [-3.39, 4.39, 42.19], [-6.14, 5.76, 41.31], [1.56, 10.16, 41.29], [4.3, 8.79, 40.4], [-0.98, 11.43, 39.46], [-1.28, 3.34, 38.98], [-6.57, 5.99, 38.04], [-3.83, 4.62, 37.16], [3.87, 9.02, 37.14], [1.11, 10.41, 36.18], [-2.33, 12.12, 35.36], [0.11, 2.47, 34.97], [-3.35, 4.67, 33.83], [-6.43, 5.65, 33.02], [-2.67, 1.66, 32.95], [4.07, 8.5, 31.78], [-5.35, 2.95, 31.57], [2.23, 7.09, 51.13], [-1.28, 8.85, 50.88], [-3.9, 10.15, 49.5], [-0.55, 5.73, 49.8], [-6.6, 8.75, 48.66], [-3.16, 7.03, 47.9], [0.87, 7.76, 47.31], [-4.35, 10.38, 46.31], [-1.63, 9.01, 45.46], [1.67, 4.62, 45.44], [-1.07, 5.99, 44.55], [-4.58, 7.74, 43.61], [2.31, 7.03, 43.14], [-1.19, 8.79, 42.19], [-3.94, 10.16, 41.31], [-0.64, 5.76, 41.29], [2.1, 4.39, 40.4], [-3.18, 7.03, 39.46], [0.91, 7.74, 38.98], [-4.37, 10.39, 38.04], [-1.63, 9.01, 37.16], [1.67, 4.62, 37.14], [-1.06, 6.02, 36.18], [-4.64, 7.8, 35.3], [2.41, 7.06, 34.78], [-1.05, 8.87, 33.75], [-3.87, 10.23, 33.16], [-1.32, 6.29, 32.01], [-0.09, 3.38, 31.69], [-4.43, 7.59, 31.6]], "largest_force_eV_per_A": 0.041}, "notes_on_the_results": {"warnings": ["Alone, the slab of FeSi has states deep in its gap, as a face that isn't fully reconstructed does. Its bare levels, the dipole and the work may therefore be far from a real surface's, and so may the line-up where the crystals hardly bond.", "The joined cell has next to no gap in r²SCAN, so the offsets depend on how the states there are filled.", "The joined cell has rearranged, moving an atom of Br in BaBr₂ by 2.5 Å, and another search could end elsewhere."]}, "run_times": ["structure search with the learned potential PET-MAD and D3 (280 atoms): 943 s on 16 vCPUs (AMD EPYC).", "r²SCAN+rVV10 potentials and edges of a bulk crystal in our DFT code, 2 runs (8 to 12 atoms): 6 s each on 16 vCPUs (AMD EPYC).", "HSE06 band edges of a bulk crystal in our DFT code, 2 runs (8 to 12 atoms): 10 to 11 s each on 16 vCPUs (AMD EPYC, Intel Xeon).", "r²SCAN+rVV10 relaxation of a slab in our DFT code, 5 runs (60 to 280 atoms): 28 to 1,505 s each on 16 vCPUs (AMD EPYC, Intel Xeon).", "r²SCAN+rVV10 single point of a slab in our DFT code, 5 runs (60 to 280 atoms): 19 to 1,204 s each on 16 vCPUs (Intel Xeon)."]}